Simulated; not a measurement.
{"formula": "LiBa2GaSe4", "space_group": "P2_1/m", "property": "orbital make-up of the electronic states", "method": {"name": "r²SCAN+rVV10, with Löwdin's projections of the states", "program": "our DFT code", "known_error": "In our tests on 61 crystals, our DFT code and VASP agreed within 0.05 eV on a centre and 1 point on a share nine times in ten, but another choice of orbitals often changes a share by 10 to 60% of itself, and typically moves a centre by 0.1 eV, or by 0.3 for an early metal's d and 0.7 for a metal's p."}, "notes": ["Our DFT code projects the states on free atoms' orbitals, made orthogonal by Löwdin's method, and our own script averages over energy, so counts and shares are approximate.", "A shell's centre is the mean energy of the middle 80% of its filled states, over all its element's atoms, and its marks are the means around their 10% and 90% points. Its count includes its share of the bonds, so a formally empty shell has one too.", "Energies are from the valence-band top, and states are counted down to −17 eV. A shell may have gaps between its marks, so its centre is a mean and needn't be a level. Weight in a distant band can pull a mark far out, and the centre too.", "The shares of the highest filled and the lowest empty state are means over any states that are degenerate with them. Those within 0.3 eV can differ, since a flatter band nearby can outweigh that state.", "The rest of the states lies in shells that aren't named, such as most elements' outer s, or in no orbital, as between the atoms. Most metals' empty p shells aren't projected on, so their neighbours' counts and shares take in part of that weight.", "The empty d shell of Ba is projected on for the shares, and not for the counts.", "The d shell of Ba is wide enough to take in part of the neighbours' states, so its weight in the filled states can be too high.", "These states are calculated without spin–orbit coupling, which would split Ba 5p and Se 4p.", "The remaining notes are on the crystal's structure and ground state.", "The gap in r²SCAN+rVV10 is typically 20 to 30% too narrow, by our tests."], "structure": {"cell": {"a": 7.503, "b": 7.267, "c": 8.558, "beta": 106.6}, "sites": [["Li", "2e", 0.2278, 0.25, 0.3061], ["Ba", "2e", 0.7499, 0.25, 0.4384], ["Ba", "2e", 0.7615, 0.25, 0.9396], ["Ga", "2e", 0.2274, 0.25, 0.8059], ["Se", "2e", 0.4044, 0.25, 0.0892], ["Se", "2e", 0.4079, 0.25, 0.6122], ["Se", "4f", 0.0111, -0.0003, 0.7479]], "relaxed_in": "r²SCAN+rVV10", "starting_structure": "a guess, made by putting other elements into another crystal's structure, and relaxing or resizing it with learned potentials"}, "values": {"filled_shells": {"Ba 5p": {"electrons_per_atom": 6.0, "centre_eV": -12.51, "lower_mark_eV": -13.2, "upper_mark_eV": -11.5}, "Ga 4s": {"electrons_per_atom": 1.0, "centre_eV": -7.29, "lower_mark_eV": -13.2, "upper_mark_eV": -5.6}, "Ga 4p": {"electrons_per_atom": 1.8, "centre_eV": null, "lower_mark_eV": null, "upper_mark_eV": -2.4}, "Se 4p": {"electrons_per_atom": 5.1, "centre_eV": -1.73, "lower_mark_eV": -3.8, "upper_mark_eV": -0.7}}, "shares_within_0.3_eV_of_the_valence_band_top_percent": {"Se 4p": 96, "Ba 5d": 2, "the rest": 2}, "shares_within_0.3_eV_of_the_conduction_band_bottom_percent": {"Ba 5d": 74, "Se 4p": 7, "Ga 4p": 6, "Ga 4s": 5, "the rest": 9}, "shares_of_the_highest_filled_state_percent": {"Se 4p": 97, "Ba 5d": 1, "the rest": 1}, "shares_of_the_lowest_empty_state_percent": {"Ba 5d": 84, "Ga 4p": 7, "Se 4p": 3, "the rest": 6}}, "ground_state": {"method": "r²SCAN+rVV10", "program": "our DFT code", "energy_above_hull_meV_per_atom": 5, "magnetic_order": "none"}, "notes_on_the_results": {"notes": ["Part of Ga 4p lies far down, among the s bands, which pull its lower mark down to −12.6 eV, and can pull its centre too, which comes out at −5.71 eV, so neither is given as a value.", "The highest energy at which Ba 5p holds most of the states is −12.10 eV, with no empty range between that and the next filled states."]}, "run_times": {"this_property": ["Our DFT code, r²SCAN+rVV10 single point with density of states, 2 runs (16 atoms, 48 k-points, 448-point k-mesh for the density of states): 83 to 86 s each on 16 vCPUs (Intel Xeon).", "Of these, the runs added for the analysis of the shells (methods run: r²SCAN+rVV10) used 23 vCPU-minutes.", "Of these, the runs added for the analysis of the band edges (methods run: r²SCAN+rVV10) used 22 vCPU-minutes.", "A calculation may also rest on runs that weren't added for it."]}}